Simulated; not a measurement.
{"reaction": "Mo((CH3)3CN)2(N(CH3)2)2 + H2O → Mo((CH3)3CNH)((CH3)3CN)(N(CH3)2)2(OH)", "what": "Addition in the gas: the H–OH bond of H2O adds across Mo=(CH3)3CN, with OH going to Mo.", "abbreviations": {"(CH3)3CN": "tert-butylimido, bound by N"}, "about": "One reaction of two uncharged molecules in the gas. The first is a precursor for atomic layer or chemical vapour deposition, a fragment of one or the product of its earlier exchanges, and the other a co-reactant, etchant, by-product or radical that it may meet. Such reactions run where doses overlap, and are only analogues of those on a surface. The reaction was listed by rule, so the same pair may react faster in another way, and its molecules may never have been made. Each is taken as a monomer, though some, such as BH3 and many of Al's, dimerise. Formulas show which atoms are joined, and no multiple bonds.", "method": {"program": "PySCF 2.15.1, in Gaussian basis sets with density fitting. Elements beyond Kr have scalar-relativistic core potentials, and lighter ones no relativity.", "search": "The learned potential OrbMol-v2 searched each molecule's shapes, conformers and spins. It sought the path from random guesses with the bonds half made, and by drawing the free molecules together, and followed each saddle down on both sides. Isomers of one complex are taken to interconvert freely.", "structures": "The lowest few forms of each molecule and the lowest path's saddles were relaxed in ωB97X-D3(BJ), in def2-TZVP with def2-SVP on C and H. So were that path's intermediates, and the reactants' complex and the deepest one where the potential binds them by over 34 kJ/mol, in one whole spin. That functional also gave the harmonic vibrations (by finite differences), the dipoles, the Mayer bond orders and the Hirshfeld charges, whose free atoms are spherical, spin-restricted Hartree–Fock ones.", "energies": "Single points on those structures in def2-TZVPD, with no counterpoise correction. ωB97M-V is the main method, and each molecule has the spin that is lowest in it. Open shells are unrestricted, and so is a singlet saddle, pair's complex or molecule with a partly filled d shell, where ωB97X-D3(BJ) finds that lower. Those states were tested for stability only in that functional, from which the others start. The d⁰ molecules of Cr, Ru and Os were tested too, unless a doubt says otherwise, but are taken as open shells only where all four functionals prefer that by 8 kJ/mol or more, since exact exchange favours it. Other singlet molecules are restricted and untested. r²SCAN has no exact exchange, and usually puts barriers too low. Spin–orbit coupling is left out, but for the levels of free O, OH and halogen atoms, which are from separate first-order PBE0 runs in our DFT code.", "thermal_terms": "Ideal gases at 1 bar, of rigid rotors with unscaled harmonic vibrations, each in one conformer. The entropy of modes under about 100 cm⁻¹ is damped by Grimme's formula. All the methods share these terms.", "rates": "Transition-state theory from the free reactants over each saddle, with Eckart's tunnelling. That is in series with their meeting, as hard spheres 5 Å across, and with the products' parting, by detailed balance with such a meeting (or for a single product, with its falling apart at kT/h). They're forward rates, in the limit of high pressure, with any complex in a steady state. An error of 10 kJ/mol changes one eightfold at 300 °C. The shared entropies' error can be tenfold too, and isn't in the spread."}, "known_errors": ["Against measurements on small molecules, ωB97M-V missed three of our five marks. Its reaction enthalpies are off by 7 kJ/mol on average (8%) in 27 cases with no transition metal, which passed, and by 20 (24%) in 14 with one, which missed. Its 16 rates of abstraction are off threefold on average, which passed. Its 12 other rates are off twentyfold, and their changes between like cases by 106%, which missed. The worst are its only two of transition metals: Ti(NMe2)4 with NH3 is ten million times too slow, for no known reason, and Fe(CO)4 with H2, which changes spin, 20,000 times too fast. Its 20 activation energies are off by 7 kJ/mol (42%), which missed. In that order CCSD(T), which lacks that Ti case, is off by 6%, 16%, elevenfold, eightfold and 21%. Four more cases have no calculated rate. Nearly all the rates are of silanes and germanes, and none is of Mo, W, Ru, Rh or Ir, nor of an exchange between centres, a silylation, an addition to an oxo or a transfer of O.", "In 47 random cases with a rate, most of them small, a separate search from other random starts gave one over ten times higher in 1 (2%), by 300,000 times, and over ten times lower in 2.", "DFT refines only the potential's lowest saddle for a stage, unless that fails. "], "molecules": {"Mo((CH3)3CN)2(N(CH3)2)2": {"spin": "singlet", "charges_e": ["Mo +0.76"], "dipole_D": 0.44, "symmetry_number": 2}, "H2O": {"spin": "singlet", "reacting_bonds": ["H–O 0.96 Å, order 1.00"], "dipole_D": 2.05, "symmetry_number": 2}, "Mo((CH3)3CNH)((CH3)3CN)(N(CH3)2)2(OH)": {"spin": "singlet", "reacting_bonds": ["Mo–O 1.99 Å, order 0.92", "H–N 1.01 Å, order 0.92"], "charges_e": ["Mo +0.82"], "dipole_D": 3.09, "symmetry_number": 1}}, "the_parted_bond_in_the_product": "H–O 3.62 Å, order 0.00", "reaction_enthalpy_at_298_K_kJ_mol": {"ωB97M-V": -13.0, "PW6B95-D3(BJ)": -12.1, "PBE0-D3(BJ)": -9.2, "r²SCAN-D4": -24.3, "range": "15.1 kJ/mol, 103% of their mean size", "signs": "agree"}, "of_which_zero_point_kJ_mol": 17.0, "reaction_entropy_at_298_K_J_mol_K": -177.9, "ωB97M-V_reaction_free_energy_at_1_bar_kJ_mol": {"100 °C": 53.0, "200 °C": 69.9, "300 °C": 86.5, "400 °C": 102.9}, "paths": [{"whole_spin": "singlet", "tries": 224, "path": "The lowest found. A lower one may exist.", "stages": [{"saddle_between": "the reactants' complex and the product, by descents on the potential, whose saddle is like this one", "imaginary_mode_cm-1": "1276i", "enthalpy_over_the_free_reactants_at_298_K_kJ_mol": {"ωB97M-V": 43.4, "PW6B95-D3(BJ)": 44.7, "PBE0-D3(BJ)": 41.8, "r²SCAN-D4": 30.7, "range": "14.0 kJ/mol, 35% of their mean size", "signs": "agree"}, "of_which_zero_point_kJ_mol": 3.6, "entropy_at_298_K_J_mol_K": -187.2, "parting": ["H–O 1.26 Å, order 0.49"], "forming": ["Mo–O 2.40 Å, order 0.50", "H–N 1.24 Å, order 0.43"], "other_bonds_between_the_two": ["Mo–H 2.17 Å, order 0.12"], "charge_on_the_first_reactants_atoms_e": 0.15, "structure_Å": "Mo 0.00 0.00 0.00; C 2.17 -0.50 3.31; H 1.30 -1.03 3.72; H 2.00 0.58 3.41; H 3.06 -0.77 3.90; C 2.40 -0.88 1.83; C 2.58 -2.40 1.69; H 1.69 -2.93 2.05; H 2.74 -2.67 0.64; H 3.45 -2.73 2.28; C 3.63 -0.14 1.29; H 3.50 0.95 1.36; H 3.80 -0.39 0.23; H 4.53 -0.43 1.86; N 1.25 -0.48 1.05; C -1.70 0.23 3.26; H -2.16 1.19 2.99; H -2.08 -0.07 4.26; H -0.62 0.37 3.32; C -2.04 -0.83 2.20; C -3.57 -1.00 2.10; H -4.00 -1.34 3.06; H -3.82 -1.73 1.32; H -4.04 -0.04 1.83; C -1.41 -2.18 2.57; H -1.65 -2.94 1.81; H -1.76 -2.53 3.55; H -0.31 -2.08 2.61; N -1.55 -0.39 0.91; C 1.63 -1.60 -1.92; H 2.41 -1.06 -1.39; H 1.81 -1.47 -3.01; H 1.71 -2.68 -1.69; N 0.31 -1.08 -1.58; C -0.74 -1.73 -2.35; H -1.71 -1.28 -2.12; H -0.55 -1.59 -3.43; H -0.76 -2.82 -2.15; C 0.17 2.68 -1.37; H -0.24 2.04 -2.17; H 1.08 3.18 -1.77; H -0.57 3.48 -1.15; N 0.50 1.90 -0.20; C 1.18 2.69 0.80; H 0.56 3.55 1.12; H 2.14 3.10 0.42; H 1.40 2.09 1.69; O -1.99 0.65 -1.17; H -2.16 0.15 -0.03; H -2.18 1.59 -1.14"}], "lowest_complexes_found": [{"what": "the reactants' complex", "enthalpy_over_the_free_reactants_at_298_K_kJ_mol": {"ωB97M-V": -23.0, "PW6B95-D3(BJ)": -21.0, "PBE0-D3(BJ)": -23.9, "r²SCAN-D4": -24.9, "range": "3.9 kJ/mol, 17% of their mean size", "signs": "agree"}, "entropy_at_298_K_J_mol_K": -136.6, "parting": ["H–O 0.98 Å, order 0.95"], "forming": ["Mo–O 3.70 Å, order 0.08", "H–N 3.10 Å, order 0.00"], "charge_on_the_first_reactants_atoms_e": 0.07}]}], "rates": {"°C": [100, 200, 300, 400], "log10_rate_constant_cm3_per_molecule_and_s": {"ωB97M-V": [-21.7, -20.3, -19.3, -18.5], "PW6B95-D3(BJ)": [-21.8, -20.4, -19.4, -18.6], "PBE0-D3(BJ)": [-21.4, -20.1, -19.1, -18.4], "r²SCAN-D4": [-19.9, -18.9, -18.1, -17.5], "range": [1.9, 1.5, 1.3, 1.1]}, "ωB97M-V_log10_chance_per_collision": [-12.4, -11.0, -10.1, -9.4], "ωB97M-V_limited_at_300_°C_by": "a saddle", "ωB97M-V_tunnelling_factor_at_the_highest_saddle": [3.2, 2.0, 1.6, 1.4]}, "doubts": ["A single product has to lose its energy in collisions, so at a reactor's low pressure the rate can be far lower, or the product may fall apart in another way."], "run_times": ["search over shapes, conformers and spins, with the learned potential OrbMol-v2, 2 runs (47 to 50 atoms): 395 to 423 s each on 16 vCPUs (AMD EPYC).", "ωB97X-D3(BJ) relaxations and vibrations, and single points in four functionals, in PySCF, 2 runs (47 to 50 atoms): 9,578 to 15,085 s each on 32 vCPUs (AMD EPYC, Intel Xeon).", "search over shapes, conformers and spins, with the learned potential OrbMol-v2 (3 atoms): 13 s on 4 vCPUs (Intel Xeon).", "ωB97X-D3(BJ) relaxations and vibrations, and single points in four functionals, in PySCF (3 atoms): 18 s on 4 vCPUs (AMD EPYC).", "search for a reaction's path, with the learned potential OrbMol-v2 (50 atoms): 2,052 s on 16 vCPUs (Intel Xeon).", "ωB97X-D3(BJ) saddle search and vibrations, and single points in four functionals, in PySCF (50 atoms): 14,254 s on 32 vCPUs (AMD EPYC).", "ωB97X-D3(BJ) relaxation of a complex, its vibrations, and single points in four functionals, in PySCF (50 atoms): 15,382 s on 32 vCPUs (AMD EPYC).", "search for a reaction's path, with the learned potential OrbMol-v2 (50 atoms): 2,097 s on 32 vCPUs (AMD EPYC)."]}